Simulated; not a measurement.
{"material": "P4₂/mnm CoF₂(100) on Pnma YFeO₃(001)", "family": "junctions of semiconductors and insulators", "design": {"substrate": "YFeO3", "film": "CoF2", "fit": 1}, "method": "One abrupt interface between two stoichiometric slabs in vacuum, at 0 K, with the film strained to the substrate. Indices are on the axes of each space group's standard setting. Each crystal was relaxed beforehand in r²SCAN+rVV10 in VASP. The learned potential PET-MAD ranked its faces and endings, and with D3 chose the arrangement, and but for magnetic metals and some other magnets set the film's thinning and inner displacements and each slab's far face, which DFT holds as they are. r²SCAN+rVV10 in our DFT code (PAW, 480 eV, dipole correction) relaxed up to 6 Å on each side of the interface, and the same atoms of each slab alone, for up to three pairs of endings. The values are those of the pair with the highest work of separation less the cost of its two cuts, which is the potential's less what the bare slabs gain in DFT. Band edges are those of the unstrained bulk crystals in HSE06, plus any spin–orbit shift from r²SCAN in VASP, lined up by the atoms' potentials in each slab's middle, and followed to the interface along any field there.", "check_against_measurements": {"summary": "The valence offsets were compared with published measurements on 103 pairs, whatever face was measured, and the conduction offsets on 40, many of them derived from measured gaps. They were 0.91 and 0.93 eV off (root mean square). Half of the valence offsets were within 0.38 eV, but 19 missed by over 1 eV, and the worst by 3.9 eV. Sorted afterwards, those with a face that is said to be made neutral by a partly filled plane, or with a warning of a field, did no better than predicting no change, and those with a gap of over 6 eV were about 1.2 eV off. The work and the dipole are unchecked. About a fifth of the library was added after this comparison: most of its magnets, ordered alloys and semimetals, every crystal of over 24 atoms, and those with Pr, Nd or a noble gas.", "properties": {"valence offset": {"bar": "missed, with a mean error in a change of 0.92 eV, against a bar of 0.35 and 1.76 for predicting no change", "least_change_taken_as_resolved": "0.95 eV"}, "conduction offset": {"bar": "missed, with a mean error in a change of 0.70 eV, against a bar of 0.35 and 1.42 for predicting no change", "least_change_taken_as_resolved": "0.95 eV"}}}, "warnings": ["HSE06 can miss a magnet's gap by over 1 eV. It makes those of iron(III)'s and chromium(III)'s oxides too wide, and those of manganese(II)'s compounds too narrow.", "Only one relative direction of the two magnets' spins was tried.", "Nothing tests how far the two crystals would react in time, or whether this interface could be grown. Other faces, endings or oxygen contents can give very different values."], "caution": "Some of these results are doubtful; see the notes after them.", "substrate": {"formula": "YFeO3", "space_group": "Pnma", "lattice_lengths_A": [5.588, 7.568, 5.253], "face": "(001)", "cells_in_the_ending": 1, "outer_planes_before_relaxing": "O₂, O at 0.4 Å, Y₂Fe₂ at 1.0 Å, O at 1.6 Å", "on_the_relaxed_bare_face": "each element's outermost atom lies at a depth of 0.0 Å for O, 0.8 Å for Y and 0.9 Å for Fe", "space_group_note": "The group is that without the spins. The cell was relaxed in a magnetic order of lower symmetry.", "hse06_gap_eV": 3.63, "r2scan_rvv10_gap_without_spin_orbit_coupling_eV": 1.64, "spin_orbit_coupling_included": false, "bare_ionisation_energy_eV": 6.52, "bare_electron_affinity_eV": 2.89}, "film": {"formula": "CoF2", "space_group": "P4_2/mnm", "lattice_lengths_A": [4.632, 4.632, 3.179], "face": "(100)", "cells_in_the_ending": 1, "outer_planes_before_relaxing": "F, Co at 0.9 Å, F at 1.8 Å, F at 2.3 Å", "on_the_relaxed_bare_face": "each element's outermost atom lies at a depth of 0.0 Å for F and 1.0 Å for Co", "space_group_note": "The group is that without the spins. The cell was relaxed in a magnetic order of lower symmetry.", "note": "The lattice lengths are the unstrained crystal's, and the bare levels the strained film's.", "hse06_gap_eV": 4.97, "r2scan_rvv10_gap_without_spin_orbit_coupling_eV": 1.71, "spin_orbit_coupling_included": false, "bare_ionisation_energy_eV": 8.04, "bare_electron_affinity_eV": 3.07}, "fit": "3 cells of CoF₂(100) on 1 of YFeO₃(001), with [01-1] along [100], in 42.3 Å² and 162 atoms; the film is strained by +0.0% and −4.3% in the plane and +3.3% along its normal", "values": {"valence_offset_eV": 0.17, "conduction_offset_eV": 1.51, "work_of_separation_J_per_m2": 2.13, "shortest_distance_across_A": 1.91, "interface_dipole_eV": 1.69, "alignment": "staggered (type II), with the lower conduction edge in YFeO₃ and the higher valence edge in CoF₂"}, "standard_errors": {}, "definitions": {"valence_offset_eV": "The film's valence edge less the substrate's.", "conduction_offset_eV": "The film's conduction edge less the substrate's.", "work_of_separation_J_per_m2": "The energy to part the interface into two relaxed slabs, with the film still strained.", "shortest_distance_across_A": "The shortest distance between an atom of the substrate and one of the film.", "interface_dipole_eV": "How far joining raises the film's levels against the substrate's, from where a common vacuum level puts them."}, "search": ["the learned potential PET-MAD, with D3's dispersion, relaxed 32 placings, and has a work of separation of 2.27 J/m² for this one", "YFeO₃ ends, before relaxing and in one cell of its face, in O₂, O at 0.4 Å, Y₂Fe₂ at 1.0 Å, O at 1.6 Å", "CoF₂ ends, before relaxing and in one cell of its face, in F, Co at 0.9 Å, F at 1.8 Å, F at 2.3 Å", "the potential has no spin, and was given Ga in place of Fe and Zn in place of Co"], "other_endings": [], "bonding": "shortest distance across 1.91 Å (Co–O, the film's atom first); contacts within 1.17 times their covalent radii and 0.7 Å of both atoms' shortest: Co–O 7.1 per nm² at 1.91–2.04 Å, F–Fe 4.7 per nm² at 2.02–2.08 Å, F–Y 7.1 per nm² at 2.14–2.53 Å", "magnetism": ["bulk YFeO₃ is antiferromagnetic, with 4.0 µB on Fe, which came lowest from 4 collinear starts in VASP's r²SCAN before it was relaxed, by 82 meV for each magnetic atom; longer and non-collinear orders weren't tried, and the real crystal's may differ", "in our DFT code's spheres, which differ from VASP's, its magnetic atoms nearest the interface have 3.7 to 3.8 µB on Fe, against 3.6 µB on Fe at the bare face; inside the slab they have 3.8 µB on Fe", "YFeO₃'s cells are counted as magnetic ones, and its slab's moments needn't cancel", "YFeO₃'s edges leave out spin–orbit coupling", "bulk CoF₂ is antiferromagnetic, with 2.7 µB on Co, which came lowest from 7 collinear starts in VASP's r²SCAN before it was relaxed; longer and non-collinear orders weren't tried, and the real crystal's may differ", "in our DFT code's spheres, which differ from VASP's, its magnetic atoms nearest the interface have 2.5 to 2.6 µB on Co, against 2.5 µB on Co at the bare face; inside the slab they have 2.6 µB on Co", "CoF₂'s cells are counted as magnetic ones, and its slab's moments needn't cancel", "with spins started as in the bulk, the joined cell has 0.0 µB, and its parts 0.0"], "moments_of_the_structures_atoms_bohr_magnetons": [-0.17, 0.17, -0.0, -0.0, 3.62, -3.62, 0.0, 0.0, 0.04, -0.04, -0.07, 0.07, -0.0, -0.0, -3.76, 3.76, -0.0, 0.0, -0.01, 0.01, 0.01, -0.01, -0.0, 0.0, 3.78, -3.78, -0.0, -0.0, 0.01, -0.01, -0.01, 0.01, 0.0, 0.0, -3.79, 3.79, 0.0, -0.0, -0.01, 0.01, 0.01, -0.01, 0.0, -0.0, 3.79, -3.79, 0.0, 0.0, 0.01, -0.01, -0.01, 0.01, -0.0, 0.0, -3.79, 3.79, 0.0, -0.0, -0.01, 0.01, 0.01, -0.01, 0.0, -0.0, 3.79, -3.79, -0.0, 0.0, 0.01, -0.0, -0.0, 0.01, 0.01, 0.0, -3.78, 3.78, 0.0, -0.0, -0.06, 0.04, 0.02, -0.06, -0.02, 0.0, 3.82, -3.74, -0.0, 0.06, -0.07, 0.23, -0.1, -2.52, -0.01, 0.02, 2.58, 0.03, -0.03, -2.58, -0.03, 0.02, 2.58, 0.02, -0.03, -2.58, -0.02, 0.03, 2.58, 0.02, -0.02, -2.57, -0.03, 0.02, 2.56, 0.09, -0.1, -2.52, -0.01, 0.02, 2.58, 0.03, -0.03, -2.58, -0.03, 0.02, 2.58, 0.02, -0.03, -2.58, -0.02, 0.02, 2.58, 0.02, -0.02, -2.58, -0.02, 0.04, 2.57, 0.06, -0.1, -2.52, -0.01, 0.02, 2.58, 0.03, -0.03, -2.58, -0.03, 0.02, 2.58, 0.02, -0.03, -2.58, -0.03, 0.03, 2.58, 0.02, -0.03, -2.57, -0.04, 0.04, 2.47, 0.0], "structure": {"cell_A": [[5.588, 0.0, 0.0], [0.0, 7.568, 0.0], [0.0, 0.0, 56.0]], "symbols": "O O O Y Fe Fe Y O O O O O O Y Fe Fe Y O O O O O O Y Fe Fe Y O O O O O O Y Fe Fe Y O O O O O O Y Fe Fe Y O O O O O O Y Fe Fe Y O O O O O O Y Fe Fe Y O O O O O O Y Fe Fe Y O O O O O O Y Fe Fe Y O O O F Co F F Co F F Co F F Co F F Co F F Co F F Co F F Co F F Co F F Co F F Co F F Co F F Co F F Co F F Co F F Co F F Co F F Co F F Co F F Co F F Co F F Co F F Co F F Co F", "substrate_atoms": 90, "positions_from_the_learned_potential_A": [[1.86, 3.61, 6.93], [1.86, 0.18, 6.93], [0.15, 5.67, 7.38], [2.99, 1.89, 7.69], [0.19, 7.55, 7.83], [0.19, 3.8, 7.83], [2.46, 5.68, 7.75], [5.29, 1.89, 8.0], [3.95, 4.16, 8.76], [3.95, 7.19, 8.76], [1.1, 4.12, 9.49], [1.1, 7.22, 9.49], [2.59, 1.89, 9.83], [5.21, 5.67, 10.21], [2.82, 7.56, 10.38], [2.82, 3.79, 10.38], [0.39, 1.89, 10.49], [3.02, 5.68, 10.92], [4.48, 3.34, 11.41], [4.48, 0.44, 11.41], [1.7, 3.35, 11.98], [1.7, 0.43, 11.98], [0.22, 5.68, 12.41], [3.19, 1.89, 12.89], [0.0, 0.0, 12.99], [0.0, 3.78, 12.99], [2.4, 5.68, 13.09], [5.37, 1.89, 13.57], [3.89, 4.21, 14.0], [3.89, 7.14, 14.0], [1.09, 4.21, 14.61], [1.09, 7.14, 14.61], [2.58, 1.89, 15.04], [5.2, 5.68, 15.52], [2.79, 0.0, 15.62], [2.79, 3.78, 15.62], [0.39, 1.89, 15.72], [3.01, 5.68, 16.2], [4.5, 3.35, 16.63], [4.5, 0.43, 16.63], [1.7, 3.35, 17.24], [1.7, 0.43, 17.24], [0.22, 5.68, 17.66], [3.19, 1.89, 18.15], [0.0, 0.0, 18.24], [0.0, 3.78, 18.24], [2.4, 5.68, 18.34], [5.37, 1.89, 18.83], [3.89, 4.21, 19.25], [3.89, 7.14, 19.25], [1.09, 4.21, 19.86], [1.09, 7.14, 19.86], [2.58, 1.89, 20.29], [5.2, 5.68, 20.77], [2.79, 0.0, 20.87], [2.79, 3.78, 20.87], [0.39, 1.89, 20.97], [3.01, 5.68, 21.45], [4.5, 3.35, 21.88], [4.5, 0.43, 21.88], [1.7, 3.35, 22.49], [1.7, 0.43, 22.49], [0.22, 5.68, 22.92], [3.19, 1.89, 23.4], [0.0, 0.0, 23.5], [0.0, 3.78, 23.5], [2.4, 5.68, 23.6], [5.37, 1.89, 24.08], [3.89, 4.2, 24.48], [3.89, 7.16, 24.5], [1.1, 4.21, 25.08], [1.1, 7.16, 25.08], [2.59, 1.89, 25.55], [5.2, 5.68, 25.97], [2.78, 7.57, 26.13], [2.78, 3.77, 26.09], [0.4, 1.85, 26.24], [3.0, 5.66, 26.64], [4.48, 3.33, 27.06], [4.48, 0.41, 27.11], [1.68, 3.38, 27.72], [1.68, 0.42, 27.7], [0.22, 5.68, 28.09], [3.21, 1.89, 28.62], [5.47, 7.51, 28.76], [5.52, 3.82, 28.63], [2.43, 5.63, 28.8], [5.45, 1.87, 29.34], [3.91, 4.15, 29.59], [3.8, 7.2, 29.68], [1.28, 6.55, 49.07], [5.43, 7.45, 48.12], [5.46, 5.58, 47.27], [0.86, 0.55, 46.53], [4.46, 4.91, 45.68], [4.31, 6.73, 44.8], [1.51, 6.72, 44.16], [5.4, 7.44, 43.27], [0.0, 5.66, 42.34], [0.94, 0.61, 41.81], [4.46, 4.92, 40.88], [4.27, 6.69, 39.95], [1.47, 6.69, 39.42], [5.4, 7.44, 38.49], [0.0, 5.66, 37.56], [0.94, 0.61, 37.03], [4.46, 4.92, 36.1], [4.31, 6.71, 35.18], [1.54, 6.66, 34.55], [5.46, 7.46, 33.76], [5.54, 5.67, 32.65], [1.01, 0.65, 32.33], [2.74, 7.54, 31.34], [1.11, 6.94, 30.17], [5.0, 1.5, 49.07], [3.57, 2.41, 48.12], [3.6, 0.53, 47.27], [4.58, 3.07, 46.53], [2.6, 7.43, 45.68], [2.44, 1.68, 44.8], [5.24, 1.68, 44.16], [3.53, 2.39, 43.27], [3.73, 0.61, 42.34], [4.66, 3.14, 41.81], [2.6, 7.44, 40.88], [2.4, 1.65, 39.95], [5.2, 1.65, 39.42], [3.53, 2.39, 38.49], [3.73, 0.61, 37.56], [4.66, 3.14, 37.03], [2.6, 7.44, 36.1], [2.39, 1.64, 35.16], [5.18, 1.69, 34.64], [3.49, 2.41, 33.7], [3.8, 0.6, 32.83], [4.71, 3.07, 32.21], [0.6, 2.23, 31.19], [2.5, 1.87, 30.65], [3.14, 4.03, 49.07], [1.7, 4.93, 48.12], [1.74, 3.05, 47.27], [2.72, 5.59, 46.53], [0.73, 2.39, 45.68], [0.58, 4.2, 44.8], [3.37, 4.2, 44.16], [1.67, 4.91, 43.27], [1.87, 3.14, 42.34], [2.8, 5.66, 41.81], [0.74, 2.39, 40.88], [0.54, 4.17, 39.95], [3.33, 4.17, 39.42], [1.67, 4.91, 38.49], [1.87, 3.14, 37.56], [2.8, 5.66, 37.03], [0.74, 2.39, 36.1], [0.55, 4.19, 35.15], [3.37, 4.23, 34.54], [1.64, 4.89, 33.62], [1.82, 3.14, 32.76], [2.78, 5.65, 32.06], [4.45, 4.82, 31.3], [0.99, 4.22, 30.25]], "relaxed_positions_A": [[1.86, 3.61, 6.93], [1.86, 0.18, 6.93], [0.15, 5.67, 7.38], [2.99, 1.89, 7.69], [0.19, 7.55, 7.83], [0.19, 3.8, 7.83], [2.46, 5.68, 7.75], [5.29, 1.89, 8.0], [3.95, 4.16, 8.76], [3.95, 7.19, 8.76], [1.1, 4.12, 9.49], [1.1, 7.22, 9.49], [2.59, 1.89, 9.83], [5.21, 5.67, 10.21], [2.82, 7.56, 10.38], [2.82, 3.79, 10.38], [0.39, 1.89, 10.49], [3.02, 5.68, 10.92], [4.48, 3.34, 11.41], [4.48, 0.44, 11.41], [1.7, 3.35, 11.98], [1.7, 0.43, 11.98], [0.22, 5.68, 12.41], [3.19, 1.89, 12.89], [0.0, 0.0, 12.99], [0.0, 3.78, 12.99], [2.4, 5.68, 13.09], [5.37, 1.89, 13.57], [3.89, 4.21, 14.0], [3.89, 7.14, 14.0], [1.09, 4.21, 14.61], [1.09, 7.14, 14.61], [2.58, 1.89, 15.04], [5.2, 5.68, 15.52], [2.79, 0.0, 15.62], [2.79, 3.78, 15.62], [0.39, 1.89, 15.72], [3.01, 5.68, 16.2], [4.5, 3.35, 16.63], [4.5, 0.43, 16.63], [1.7, 3.35, 17.24], [1.7, 0.43, 17.24], [0.22, 5.68, 17.66], [3.19, 1.89, 18.15], [0.0, 0.0, 18.24], [0.0, 3.78, 18.24], [2.4, 5.68, 18.34], [5.37, 1.89, 18.83], [3.89, 4.21, 19.25], [3.89, 7.14, 19.25], [1.09, 4.21, 19.86], [1.09, 7.14, 19.86], [2.58, 1.89, 20.29], [5.2, 5.68, 20.77], [2.79, 0.0, 20.87], [2.79, 3.78, 20.87], [0.39, 1.89, 20.97], [3.01, 5.68, 21.45], [4.5, 3.35, 21.88], [4.5, 0.43, 21.88], [1.7, 3.35, 22.49], [1.7, 0.43, 22.49], [0.22, 5.68, 22.92], [3.19, 1.89, 23.4], [0.0, 0.0, 23.5], [0.0, 3.78, 23.5], [2.4, 5.68, 23.6], [5.37, 1.89, 24.08], [3.88, 4.21, 24.49], [3.88, 7.14, 24.52], [1.1, 4.22, 25.11], [1.09, 7.14, 25.12], [2.57, 1.88, 25.54], [5.19, 5.68, 25.98], [2.78, 7.55, 26.15], [2.77, 3.77, 26.1], [0.41, 1.83, 26.22], [3.02, 5.66, 26.69], [4.49, 3.3, 27.06], [4.48, 0.42, 27.16], [1.69, 3.35, 27.75], [1.68, 0.42, 27.75], [0.22, 5.65, 28.1], [3.21, 1.89, 28.64], [5.48, 7.51, 28.8], [5.5, 3.78, 28.63], [2.4, 5.6, 28.83], [5.44, 1.88, 29.41], [3.85, 4.13, 29.6], [3.8, 7.14, 29.74], [1.29, 6.56, 49.06], [5.44, 7.46, 48.11], [5.48, 5.59, 47.26], [0.87, 0.56, 46.52], [4.47, 4.92, 45.68], [4.32, 6.74, 44.79], [1.52, 6.73, 44.16], [5.41, 7.45, 43.26], [0.02, 5.67, 42.34], [0.95, 0.62, 41.8], [4.47, 4.93, 40.87], [4.28, 6.7, 39.94], [1.48, 6.7, 39.41], [5.41, 7.45, 38.48], [0.02, 5.67, 37.55], [0.95, 0.62, 37.02], [4.47, 4.93, 36.09], [4.31, 6.72, 35.19], [1.54, 6.69, 34.58], [5.44, 7.45, 33.73], [5.58, 5.69, 32.7], [1.0, 0.67, 32.34], [2.69, 7.51, 31.36], [1.13, 6.85, 30.24], [5.01, 1.51, 49.06], [3.58, 2.42, 48.11], [3.61, 0.54, 47.26], [4.59, 3.08, 46.52], [2.61, 7.45, 45.68], [2.45, 1.69, 44.79], [5.25, 1.69, 44.16], [3.54, 2.4, 43.26], [3.74, 0.63, 42.34], [4.67, 3.15, 41.8], [2.61, 7.45, 40.87], [2.41, 1.66, 39.94], [5.21, 1.66, 39.41], [3.54, 2.4, 38.48], [3.74, 0.63, 37.55], [4.67, 3.15, 37.02], [2.61, 7.45, 36.09], [2.42, 1.67, 35.17], [5.19, 1.69, 34.64], [3.52, 2.42, 33.68], [3.8, 0.61, 32.82], [4.68, 3.14, 32.2], [0.64, 2.33, 31.23], [2.51, 1.86, 30.67], [3.15, 4.04, 49.06], [1.72, 4.94, 48.11], [1.75, 3.06, 47.26], [2.73, 5.61, 46.52], [0.74, 2.4, 45.68], [0.59, 4.21, 44.79], [3.38, 4.21, 44.16], [1.68, 4.93, 43.26], [1.88, 3.15, 42.34], [2.81, 5.67, 41.8], [0.75, 2.4, 40.87], [0.55, 4.18, 39.94], [3.35, 4.18, 39.41], [1.68, 4.93, 38.48], [1.88, 3.15, 37.55], [2.81, 5.67, 37.02], [0.75, 2.4, 36.09], [0.56, 4.21, 35.16], [3.36, 4.23, 34.58], [1.66, 4.91, 33.63], [1.8, 3.12, 32.8], [2.84, 5.62, 32.11], [4.5, 4.9, 31.22], [0.93, 4.26, 30.38]], "largest_force_eV_per_A": 0.075}, "notes_on_the_results": {"warnings": ["CoF₂'s d shells can be filled in several ways of nearly equal energy, and no lower one was sought, in the bulk or in a slab. Its gap and the work are less sure for that.", "The joined cell has rearranged, moving an atom of F in CoF₂ by 2.4 Å, and another search could end elsewhere.", "The crystals have begun to react or mix, and the values include that. These atoms have lost at least half of their shortest bonds to their own crystal, and are bonded to the other: 1 F of CoF₂ (from Co to Fe)."]}, "run_times": ["structure search with the learned potential PET-MAD and D3 (162 atoms): 487 s on 16 vCPUs (AMD EPYC).", "r²SCAN+rVV10 potentials and edges of a bulk crystal in our DFT code, 2 runs (6 to 20 atoms): 6 to 20 s each on 16 vCPUs (AMD EPYC, Intel Xeon).", "HSE06 band edges of a bulk crystal in our DFT code, 2 runs (6 to 20 atoms): 8 to 21 s each on 16 vCPUs (AMD EPYC).", "r²SCAN+rVV10 relaxation of a slab in our DFT code, 3 runs (72 to 162 atoms): 172 to 1,825 s each on 16 vCPUs (AMD EPYC, Intel Xeon).", "r²SCAN+rVV10 single point of a slab in our DFT code (162 atoms): 370 s on 60 vCPUs (AMD EPYC).", "r²SCAN+rVV10 single point of a slab in our DFT code, 2 runs (72 to 90 atoms): 139 to 199 s each on 16 vCPUs (AMD EPYC, Intel Xeon)."]}